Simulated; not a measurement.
{"formula": "Zr3PoCl7", "space_group": "P1", "property": "band gap", "method": {"name": "HSE06, without phonons or spin–orbit coupling, but for the values that name the coupling", "program": "dft", "known_error": "We have no test on such magnets, and in our tests on 44 magnetic insulators of 3d metals HSE06 missed the measured gap by 0.7 eV on average."}, "notes": ["Whether the gap is direct is judged in the zone of the magnetic cell, which is twice as large as the crystal's primitive cell and folds its bands.", "That is with the moments along c, and is only an estimate, since a magnet's band edges may be other states in the two methods.", "The remaining notes are on the crystal's structure and ground state.", "Nearly all the compounds of Po from which the hull is built are copies of like elements' compounds, so a missing competing phase is likelier than usual.", "r²SCAN+rVV10 can choose the wrong magnetic order, or give one to a crystal that really has none."], "values": {"band_gap_eV": 1.17, "gap_type": "indirect", "least_direct_gap_eV": 1.2, "band_gap_with_spin_orbit_eV": 1.11, "sizes_of_the_largest_moments_within_atomic_spheres_μB": {"Zr": 0.44}}, "structure": {"cell": {"a": 6.835, "b": 7.227, "c": 7.234, "alpha": 61.1, "beta": 88.53, "gamma": 88.69}, "sites": [["Zr", "1a", 0, 0, 0], ["Zr", "1a", 0.0004, 0.4542, 0.5444], ["Zr", "1a", 0.9914, 0.444, 0.9912], ["Po", "1a", 0.3264, 0.2872, 0.8289], ["Cl", "1a", 0.1876, 0.801, 0.3448], ["Cl", "1a", 0.1904, 0.3072, 0.3296], ["Cl", "1a", 0.1898, 0.7844, 0.8539], ["Cl", "1a", 0.7611, 0.1359, 0.1802], ["Cl", "1a", 0.7638, 0.6344, 0.6821], ["Cl", "1a", 0.7839, 0.6366, 0.1829], ["Cl", "1a", 0.789, 0.1299, 0.6764]], "relaxed_in": "r²SCAN+rVV10", "starting_structure": "a guess, made by putting other elements into another crystal's structure, with its cell estimated from like compounds, by learned potentials and a fit to DFT's volumes"}, "ground_state": {"method": "r²SCAN+rVV10", "program": "dft", "energy_above_hull_meV_per_atom": 14, "band_gap_eV": 0.66, "band_gap_with_spin_orbit_eV": 0.6, "magnetic_order": "antiferromagnetic"}, "notes_on_the_results": {"notes": ["The gap with spin–orbit coupling is HSE06's, less the 0.06 eV that the coupling takes from the gap in r²SCAN+rVV10 on this structure.", "The coupling changes the ground state's gap by at most a third, and on average narrows its direct gaps by under a third of the least one, so the bands are taken not to be inverted by it.", "The remaining notes are on the crystal's structure and ground state.", "The crystal's structure is within 0.1 Å of space group Cm.", "The crystal's relaxation began in space group P3m1 with 11 atoms in the primitive cell, and didn't keep that symmetry."]}, "run_times": {"this_property": ["HSE06 single point with band energies (22 atoms, 12 k-points, bands at 8 k-points, spin-polarised): 91 s on 32 vCPUs (AMD EPYC)."]}}